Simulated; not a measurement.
{"formula": "Y4MnSe7", "space_group": "Cm", "property": "orbital make-up of the electronic states", "method": {"name": "r²SCAN+rVV10, with Löwdin's projections of the states", "program": "our DFT code", "known_error": "In our tests on 61 crystals, our DFT code and VASP agreed within 0.05 eV on a centre and 1 point on a share nine times in ten, but another choice of orbitals often changes a share by 10 to 60% of itself, and typically moves a centre by 0.1 eV, or by 0.3 for an early metal's d and 0.7 for a metal's p."}, "notes": ["Our DFT code projects the states on free atoms' orbitals, made orthogonal by Löwdin's method, and our own script averages over energy, so counts and shares are approximate.", "A shell's centre is the mean energy of the middle 80% of its filled states, over all its element's atoms, and its marks are the means around their 10% and 90% points. Its count includes its share of the bonds, so a formally empty shell has one too.", "Energies are from the valence-band top, and states are counted down to −12 eV, or −17 for Y 4d and Se 4p. A shell may have gaps between its marks, so its centre is a mean and needn't be a level. Weight in a distant band can pull a mark far out, and the centre too.", "The shares of the highest filled and the lowest empty state are means over any states that are degenerate with them. Those within 0.3 eV can differ, since a flatter band nearby can outweigh that state.", "The rest of the states lies in shells that aren't named, such as most elements' outer s, or in no orbital, as between the atoms. Most metals' empty p shells aren't projected on, so their neighbours' counts and shares take in part of that weight.", "The d shell of Y is wide enough to take in part of the neighbours' states, so its weight in the filled states can be too high.", "These states are calculated without spin–orbit coupling, which would split Se 4p.", "The remaining notes are on the crystal's structure and ground state.", "Without a U, the gap in r²SCAN+rVV10 of a compound with moments on an open d shell can be several times too narrow.", "r²SCAN+rVV10 can choose the wrong magnetic order, or give one to a crystal that really has none."], "structure": {"cell": {"a": 13.043, "b": 3.947, "c": 11.974, "beta": 105.32}, "sites": [["Y", "2a", 0, 0, 0], ["Y", "2a", 0.121, 0, 0.4387], ["Y", "2a", 0.307, 0, 0.2], ["Y", "2a", 0.6928, 0, 0.794], ["Mn", "2a", 0.8901, 0, 0.5827], ["Se", "2a", 0.0354, 0, 0.7819], ["Se", "2a", 0.2757, 0, 0.6528], ["Se", "2a", 0.3383, 0, 0.9529], ["Se", "2a", 0.5096, 0, 0.5215], ["Se", "2a", 0.6612, 0, 0.0563], ["Se", "2a", 0.7516, 0, 0.3659], ["Se", "2a", 0.967, 0, 0.2224]], "relaxed_in": "r²SCAN+rVV10", "starting_structure": "a guess, made by putting other elements into another crystal's structure, and relaxing or resizing it with learned potentials"}, "values": {"filled_shells": {"Y 4d": {"electrons_per_atom": 1.8, "centre_eV": null, "lower_mark_eV": null, "upper_mark_eV": -1.2}, "Mn 3d": {"electrons_per_atom": 5.3, "centre_eV": -2.78, "lower_mark_eV": -3.8, "upper_mark_eV": -0.9}, "Se 4p": {"electrons_per_atom": 4.8, "centre_eV": -2.43, "lower_mark_eV": -4.1, "upper_mark_eV": -0.8}}, "shares_within_0.3_eV_of_the_valence_band_top_percent": {"Se 4p": 68, "Mn 3d": 19, "Y 4d": 9, "the rest": 4}, "shares_within_0.3_eV_of_the_conduction_band_bottom_percent": {"Y 4d": 79, "Se 4p": 12, "Mn 3d": 3, "the rest": 6}, "shares_of_the_highest_filled_state_percent": {"Se 4p": 94, "Y 4d": 3, "Mn 3d": 1, "the rest": 3}, "shares_of_the_lowest_empty_state_percent": {"Y 4d": 78, "Se 4p": 11, "Mn 3d": 4, "the rest": 7}}, "ground_state": {"method": "r²SCAN+rVV10", "program": "our DFT code", "energy_above_hull_meV_per_atom": 22, "magnetic_order": "antiferromagnetic"}, "notes_on_the_results": {"notes": ["Part of Y 4d lies far down, among the s bands, which pull its lower mark down to −11.3 eV, and can pull its centre too, which comes out at −3.41 eV, so neither is given as a value."]}, "run_times": {"this_property": ["Our DFT code, r²SCAN+rVV10 single point with density of states (24 atoms, 60 k-points, 360-point k-mesh for the density of states, spin-polarised): 7.2 min on 16 vCPUs (AMD EPYC)."]}}